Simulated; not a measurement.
{"formula": "Zn(AsF6)F", "space_group": "Imma", "property": "Bader charges", "method": {"name": "r²SCAN, with Bader's analysis of the density", "program": "our DFT code", "known_error": "In our tests on over 100 crystals, our DFT code's and VASP's mean charges of an element differed by 0.01 e in the median, and by about 0.3 e at most, in perchlorates, where our DFT code's match a calculation with all the electrons."}, "notes": ["Sites are numbered by element in the order of the structure's list, and are given only where an element's atoms differ by 0.05 e or more.", "A Bader charge is not an oxidation state: in a salt it's usually smaller, and in an alloy it also counts how the atoms share the space.", "Our own script averages the atoms' charges, and gives any maximum of the density on a bond between two like atoms of a non-metal or metalloid to those atoms.", "The remaining notes are on the crystal's structure and ground state.", "The gap of a halide in r²SCAN is typically 25 to 35% too narrow, by our tests."], "structure": {"cell": {"a": 7.064, "b": 10.792, "c": 6.656}, "sites": [["Zn", "4c", 0.25, 0.25, 0.25], ["As", "4a", 0, 0, 0], ["F", "4e", 0, 0.25, 0.3457], ["F", "8h", 0, 0.0249, 0.7475], ["F", "16j", 0.1768, 0.1141, 0.0288]], "relaxed_in": "r²SCAN", "starting_structure": "a guess, made by putting other elements into another crystal's structure, and relaxing or resizing it with learned potentials"}, "values": {"mean_charges_e": {"Zn": 1.56, "As": 3.26, "F": -0.69}, "charges_of_unlike_sites_e": {"F1": -0.73, "F2": -0.65, "F3": -0.7}, "mean_basin_volumes_Å3": {"Zn": 8.9, "As": 5.0, "F": 14.6}}, "ground_state": {"method": "r²SCAN", "program": "our DFT code", "energy_above_hull_meV_per_atom": 1, "magnetic_order": "none"}, "notes_on_the_results": {"notes": ["The basins leave out 8% of the cell, where the density is under 0.001 electrons per bohr³."]}, "run_times": {"this_property": ["Our DFT code, r²SCAN single point with Bader charges (18 atoms, 144 k-points): 29 s on 4 vCPUs (AMD EPYC)."]}}